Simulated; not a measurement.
{"series": "Pairs of O on a site of N with a defect on a site of N in β-Si3N4, at the charge -1", "what_changes": "the partner", "about": "These values are gathered from the members' own records, and the series may have further members that aren't given here. A pair of members is compared in the methods that have both. The methods disagree on it if two put it in opposite orders, each by more than any stated margin, and it's otherwise too close to tell if one is within that margin. Signs are counted likewise. A percentage is null where the mean size is within the margin. Agreement between methods doesn't show that they're right.", "quantities": [{"quantity": "the relaxation volume with the Fermi level tied to the valence band's edge, in Å³", "methods_and_checks": ["Plane-wave PAW DFT, from supercells' stresses, with each method on its own lattice. Against measurements, and as a share of their mean size, HSE06 missed the volumes of 12 dopants in Si, Ge, GaAs and diamond by 20% on average, the pressure shifts of 16 levels in Si, Ge, GaAs and InP by 19%, and the traceless dipoles of 6 defects in Si and diamond by 26%, with every clear sign right. Most of those levels' shifts are largely the band's own. No other host was checked, and so no oxide or nitride."], "members": [{"member": "Si on a site of N", "HSE06": 16.6, "DD-r²SCAN": 16.6, "r²SCAN": 16.8}, {"member": "a vacancy of N", "HSE06": 0.3, "DD-r²SCAN": 0.3, "r²SCAN": 0.4}], "agreement": {"margin": 0.7, "all methods": {"on_each_member's_sign": {"agree": 1, "disagree": 0, "too_close_to_tell": 1}, "on_each_pair's_order": {"agree": 1, "disagree": 0}}, "DD-r²SCAN against HSE06": {"on_each_member's_sign": {"agree": 1, "disagree": 0, "too_close_to_tell": 1}, "on_each_pair's_order": {"agree": 1, "disagree": 0}, "mean_difference": 0.0, "mean_absolute_difference_as_percent_of_the_mean_size": 0.0, "mean_absolute_difference_in_changes_between_members_as_percent_of_their_mean_size": 0.0}, "r²SCAN against HSE06": {"on_each_member's_sign": {"agree": 1, "disagree": 0, "too_close_to_tell": 1}, "on_each_pair's_order": {"agree": 1, "disagree": 0}, "mean_difference": 0.15, "mean_absolute_difference_as_percent_of_the_mean_size": 1.8, "mean_absolute_difference_in_changes_between_members_as_percent_of_their_mean_size": 0.6}}}]}